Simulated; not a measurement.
{"series": "The 180° wall on (21-30), an IDB* with a kink every 2½ cells, whose step moves those kinks, in bulk InN that is strained across its polar axis", "what_changes": "the biaxial strain", "about": "These values are gathered from the members' own records, and the series may have further members that aren't given here. A pair of members is compared in the methods that have both. The methods disagree on it if two put it in opposite orders, each by more than any stated margin, and it's otherwise too close to tell if one is within that margin. Signs are counted likewise. A percentage is null where the mean size is within the margin. Agreement between methods doesn't show that they're right.", "quantities": [{"quantity": "the wall's energy, in mJ/m²", "methods_and_checks": ["Plane-wave PAW DFT at 0 K in the DFT code. r²SCAN+rVV10, r²SCAN and PBEsol each have their own structures, and the LDA and HSE06 are single points on the first's, scaled to their own lattices. No directly measured wall energy was found to check these against."], "members": [{"member": "−4%", "note": "In r²SCAN+rVV10 the filled and empty levels of one structure lie only 0.00 eV apart, so its charges may not be where they are named. In LDA the filled and empty levels of one structure lie only 0.00 eV apart, so its charges may not be where they are named. In r²SCAN the filled and empty levels of one structure lie only 0.00 eV apart, so its charges may not be where they are named. In PBEsol the filled and empty levels of one structure lie only 0.00 eV apart, so its charges may not be where they are named.", "r²SCAN+rVV10": 321.2, "r²SCAN": 293.1, "PBEsol": 289.0, "LDA": 318.4, "HSE06": 283.2}, {"member": "−2%", "note": "In r²SCAN+rVV10 the filled and empty levels of one structure lie only 0.02 eV apart, so its charges may not be where they are named. In LDA the filled and empty levels of one structure lie only 0.00 eV apart, so its charges may not be where they are named. In r²SCAN the filled and empty levels of one structure lie only 0.04 eV apart, so its charges may not be where they are named. In PBEsol the filled and empty levels of one structure lie only 0.00 eV apart, so its charges may not be where they are named.", "r²SCAN+rVV10": 288.7, "r²SCAN": 264.6, "PBEsol": 262.3, "LDA": 288.7, "HSE06": 256.8}, {"member": "0%", "note": "In r²SCAN+rVV10 the filled and empty levels of one structure lie only 0.07 eV apart, so its charges may not be where they are named. In LDA the filled and empty levels of one structure lie only 0.00 eV apart, so its charges may not be where they are named. In r²SCAN the filled and empty levels of one structure lie only 0.08 eV apart, so its charges may not be where they are named. In PBEsol the filled and empty levels of one structure lie only 0.00 eV apart, so its charges may not be where they are named.", "r²SCAN+rVV10": 256.7, "r²SCAN": 236.2, "PBEsol": 233.5, "LDA": 256.3, "HSE06": 228.9}, {"member": "+2%", "note": "In r²SCAN+rVV10 the filled and empty levels of one structure lie only 0.01 eV apart, so its charges may not be where they are named. In LDA the filled and empty levels of one structure lie only 0.03 eV apart, so its charges may not be where they are named. In r²SCAN the filled and empty levels of one structure lie only 0.01 eV apart, so its charges may not be where they are named. In PBEsol the filled and empty levels of one structure lie only 0.04 eV apart, so its charges may not be where they are named.", "r²SCAN+rVV10": 226.1, "r²SCAN": 209.4, "PBEsol": 205.6, "LDA": 226.1, "HSE06": 203.9}, {"member": "+4%", "note": "In r²SCAN+rVV10 the filled and empty levels of one structure lie only 0.03 eV apart, so its charges may not be where they are named. In LDA the filled and empty levels of one structure lie only 0.04 eV apart, so its charges may not be where they are named. In r²SCAN the filled and empty levels of one structure lie only 0.04 eV apart, so its charges may not be where they are named. In PBEsol the filled and empty levels of one structure lie only 0.05 eV apart, so its charges may not be where they are named.", "r²SCAN+rVV10": 194.0, "r²SCAN": 181.4, "PBEsol": 177.5, "LDA": 194.8, "HSE06": 178.0}], "agreement": {"margin": 2.0, "all methods": {"on_each_member's_sign": {"agree": 5, "disagree": 0}, "on_each_pair's_order": {"agree": 10, "disagree": 0}}, "r²SCAN against r²SCAN+rVV10": {"on_each_member's_sign": {"agree": 5, "disagree": 0}, "on_each_pair's_order": {"agree": 10, "disagree": 0}, "mean_difference": -20.4, "mean_absolute_difference_as_percent_of_the_mean_size": 7.9, "mean_absolute_difference_in_changes_between_members_as_percent_of_their_mean_size": 12.1}, "PBEsol against r²SCAN+rVV10": {"on_each_member's_sign": {"agree": 5, "disagree": 0}, "on_each_pair's_order": {"agree": 10, "disagree": 0}, "mean_difference": -23.8, "mean_absolute_difference_as_percent_of_the_mean_size": 9.2, "mean_absolute_difference_in_changes_between_members_as_percent_of_their_mean_size": 11.8}, "LDA against r²SCAN+rVV10": {"on_each_member's_sign": {"agree": 5, "disagree": 0}, "on_each_pair's_order": {"agree": 10, "disagree": 0}, "mean_difference": -0.48, "mean_absolute_difference_as_percent_of_the_mean_size": 0.3, "mean_absolute_difference_in_changes_between_members_as_percent_of_their_mean_size": 2.4}, "HSE06 against r²SCAN+rVV10": {"on_each_member's_sign": {"agree": 5, "disagree": 0}, "on_each_pair's_order": {"agree": 10, "disagree": 0}, "mean_difference": -27.2, "mean_absolute_difference_as_percent_of_the_mean_size": 10.6, "mean_absolute_difference_in_changes_between_members_as_percent_of_their_mean_size": 16.9}}}, {"quantity": "the barrier to one step of the whole wall, in mJ/m²", "methods_and_checks": ["Plane-wave PAW DFT at 0 K in the DFT code. r²SCAN+rVV10, r²SCAN and PBEsol each have their own structures, and the LDA and HSE06 are single points on the first's, scaled to their own lattices. These barriers are for a periodic cell, and none has been checked against a measurement. In AlN eight defects' effects on one changed by 100% of their mean size, on average, in a cell of twice the area."], "members": [{"member": "−4%", "note": "In r²SCAN+rVV10 the filled and empty levels of one structure lie only 0.00 eV apart, so its charges may not be where they are named. In LDA the filled and empty levels of one structure lie only 0.00 eV apart, so its charges may not be where they are named. In r²SCAN the filled and empty levels of one structure lie only 0.00 eV apart, so its charges may not be where they are named. In PBEsol the filled and empty levels of one structure lie only 0.00 eV apart, so its charges may not be where they are named.", "r²SCAN+rVV10": 215.8, "r²SCAN": 211.1, "PBEsol": 209.5, "LDA": 224.6, "HSE06": 215.4}, {"member": "−2%", "note": "In r²SCAN+rVV10 the filled and empty levels of one structure lie only 0.02 eV apart, so its charges may not be where they are named. In LDA the filled and empty levels of one structure lie only 0.00 eV apart, so its charges may not be where they are named. In r²SCAN the filled and empty levels of one structure lie only 0.04 eV apart, so its charges may not be where they are named. In PBEsol the filled and empty levels of one structure lie only 0.00 eV apart, so its charges may not be where they are named.", "r²SCAN+rVV10": 171.2, "r²SCAN": 168.4, "PBEsol": 167.4, "LDA": 178.6, "HSE06": 172.5}, {"member": "0%", "note": "In r²SCAN+rVV10 the filled and empty levels of one structure lie only 0.07 eV apart, so its charges may not be where they are named. In LDA the filled and empty levels of one structure lie only 0.00 eV apart, so its charges may not be where they are named. In r²SCAN the filled and empty levels of one structure lie only 0.08 eV apart, so its charges may not be where they are named. In PBEsol the filled and empty levels of one structure lie only 0.00 eV apart, so its charges may not be where they are named.", "r²SCAN+rVV10": 135.2, "r²SCAN": 134.3, "PBEsol": 133.1, "LDA": 142.0, "HSE06": 138.2}, {"member": "+2%", "note": "In r²SCAN+rVV10 the filled and empty levels of one structure lie only 0.01 eV apart, so its charges may not be where they are named. In LDA the filled and empty levels of one structure lie only 0.03 eV apart, so its charges may not be where they are named. In r²SCAN the filled and empty levels of one structure lie only 0.01 eV apart, so its charges may not be where they are named. In PBEsol the filled and empty levels of one structure lie only 0.04 eV apart, so its charges may not be where they are named.", "r²SCAN+rVV10": 105.2, "r²SCAN": 106.0, "PBEsol": 104.2, "LDA": 110.7, "HSE06": 109.9}, {"member": "+4%", "note": "In r²SCAN+rVV10 the filled and empty levels of one structure lie only 0.03 eV apart, so its charges may not be where they are named. In LDA the filled and empty levels of one structure lie only 0.04 eV apart, so its charges may not be where they are named. In r²SCAN the filled and empty levels of one structure lie only 0.04 eV apart, so its charges may not be where they are named. In PBEsol the filled and empty levels of one structure lie only 0.05 eV apart, so its charges may not be where they are named.", "r²SCAN+rVV10": 78.8, "r²SCAN": 81.4, "PBEsol": 80.1, "LDA": 84.2, "HSE06": 86.1}], "agreement": {"margin": 2.0, "all methods": {"on_each_member's_sign": {"agree": 5, "disagree": 0}, "on_each_pair's_order": {"agree": 10, "disagree": 0}}, "r²SCAN against r²SCAN+rVV10": {"on_each_member's_sign": {"agree": 5, "disagree": 0}, "on_each_pair's_order": {"agree": 10, "disagree": 0}, "mean_difference": -1.0, "mean_absolute_difference_as_percent_of_the_mean_size": 1.7, "mean_absolute_difference_in_changes_between_members_as_percent_of_their_mean_size": 5.4}, "PBEsol against r²SCAN+rVV10": {"on_each_member's_sign": {"agree": 5, "disagree": 0}, "on_each_pair's_order": {"agree": 10, "disagree": 0}, "mean_difference": -2.38, "mean_absolute_difference_as_percent_of_the_mean_size": 2.1, "mean_absolute_difference_in_changes_between_members_as_percent_of_their_mean_size": 5.3}, "LDA against r²SCAN+rVV10": {"on_each_member's_sign": {"agree": 5, "disagree": 0}, "on_each_pair's_order": {"agree": 10, "disagree": 0}, "mean_difference": 6.78, "mean_absolute_difference_as_percent_of_the_mean_size": 4.8, "mean_absolute_difference_in_changes_between_members_as_percent_of_their_mean_size": 2.6}, "HSE06 against r²SCAN+rVV10": {"on_each_member's_sign": {"agree": 5, "disagree": 0}, "on_each_pair's_order": {"agree": 10, "disagree": 0}, "mean_difference": 3.18, "mean_absolute_difference_as_percent_of_the_mean_size": 2.4, "mean_absolute_difference_in_changes_between_members_as_percent_of_their_mean_size": 5.5}}}]}